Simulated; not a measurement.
{"formula": "Sr2AgBr5", "space_group": "C2/c", "property": "orbital make-up of the electronic states", "method": {"name": "r²SCAN+rVV10, with Löwdin's projections of the states", "program": "our DFT code", "known_error": "In our tests on 61 crystals, our DFT code and VASP agreed within 0.05 eV on a centre and 1 point on a share nine times in ten, but another choice of orbitals often changes a share by 10 to 60% of itself, and typically moves a centre by 0.1 eV, or by 0.3 for an early metal's d and 0.7 for a metal's p."}, "notes": ["Our DFT code projects the states on free atoms' orbitals, made orthogonal by Löwdin's method, and our own script averages over energy, so counts and shares are approximate.", "A shell's centre is the mean energy of the middle 80% of its filled states, over all its element's atoms, and its marks are the means around their 10% and 90% points. Its count includes its share of the bonds, so a formally empty shell has one too.", "Energies are from the valence-band top, and states are counted down to −12 eV, or −17 for Br 4p. A shell may have gaps between its marks, so its centre is a mean and needn't be a level. Weight in a distant band can pull a mark far out, and the centre too.", "The shares of the highest filled and the lowest empty state are means over any states that are degenerate with them. Those within 0.3 eV can differ, since a flatter band nearby can outweigh that state.", "The empty d shell of Sr is projected on for the shares, and not for the counts.", "The d shell of Sr is wide enough to take in part of the neighbours' states, so its weight in the filled states can be too high.", "These states are calculated without spin–orbit coupling, which would split Br 4p.", "The remaining notes are on the crystal's structure and ground state.", "r²SCAN+rVV10 puts Cu's and Ag's filled d levels too high, so such a compound's gap is typically 1 to 2 eV too narrow, and can close."], "caution": "Some of these results are doubtful; see the notes after them.", "values": {"filled_shells": {"Ag 4d": {"electrons_per_atom": 9.9, "centre_eV": -2.52, "lower_mark_eV": -3.9, "upper_mark_eV": -0.9}, "Br 4p": {"electrons_per_atom": 5.7, "centre_eV": -2.65, "lower_mark_eV": -4.0, "upper_mark_eV": -1.3}}, "shares_within_0.3_eV_of_the_valence_band_top_percent": {"Br 4p": 58, "Ag 4d": 40, "Sr 4d": 1, "the rest": 1}, "shares_within_0.3_eV_of_the_conduction_band_bottom_percent": {"Br 4p": 8, "Sr 4d": 5, "the rest": 86}, "shares_of_the_highest_filled_state_percent": {"Br 4p": 59, "Ag 4d": 40, "the rest": 1}, "shares_of_the_lowest_empty_state_percent": {"Br 4p": 5, "Sr 4d": 5, "the rest": 90}}, "structure": {"cell": {"a": 16.637, "b": 7.109, "c": 7.974, "beta": 96.53}, "sites": [["Ag", "4c", 0.25, 0.25, 0], ["Sr", "8f", 0.1042, 0.2235, 0.5752], ["Br", "4e", 0, 0.0731, 0.25], ["Br", "8f", 0.0874, 0.379, 0.9265], ["Br", "8f", 0.2195, 0.0831, 0.3161]], "relaxed_in": "r²SCAN+rVV10", "starting_structure": "a guess, made by putting other elements into another crystal's structure, and relaxing or resizing it with learned potentials"}, "ground_state": {"method": "r²SCAN+rVV10", "program": "our DFT code", "energy_above_hull_meV_per_atom": 0, "magnetic_order": "none"}, "notes_on_the_results": {"notes": ["The rest of the states lies in shells that aren't named, such as most elements' outer s, or in no orbital, as between the atoms. At the conduction-band bottom it is so large that the named shells are a poor description. Most metals' empty p shells aren't projected on, so their neighbours' counts and shares take in part of that weight."]}, "run_times": {"this_property": ["Our DFT code, r²SCAN+rVV10 single point with density of states, 2 runs (16 atoms, 4×4×4 k-mesh, 567-point k-mesh for the density of states): 59 to 60 s each on 16 vCPUs (Intel Xeon).", "Of these, the runs added for the analysis of the shells (methods run: r²SCAN+rVV10) used 16 vCPU-minutes.", "Of these, the runs added for the analysis of the band edges (methods run: r²SCAN+rVV10) used 16 vCPU-minutes.", "A calculation may also rest on runs that weren't added for it."]}}